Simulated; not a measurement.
{"series": "Adsorption of NHx on bare wurtzite ZnO(10-10)", "what_changes": "the number of H", "about": "These values are gathered from the members' own records, and the series may have further members that aren't given here. A pair of members is compared in the methods that have both. The methods disagree on it if two put it in opposite orders, each by more than any stated margin, and it's otherwise too close to tell if one is within that margin. Signs are counted likewise. A percentage is null where the mean size is within the margin. Agreement between methods doesn't show that they're right.", "quantities": [{"quantity": "adsorption energy, in eV", "methods_and_checks": ["Plane-wave PAW DFT, with one adsorbate in a periodic slab's cell. A learned potential proposed the poses, r²SCAN+rVV10 relaxed the best, and the other functionals took its lowest structure, which they relaxed again on metals and left as it was elsewhere, so another form may be lower in them. Each value is for the lowest structure found in which the adsorbate stays whole, counted from the clean slab and the free adsorbate, and is negative for binding. A member that reacted in every start, or in effect in its lowest structure, is missing. Reactions weren't searched for and no barrier was calculated, so a member with no remark on a lower product may be only metastable too. Members can also differ in their cell, as each one's coverage shows, and unlike surfaces in their slab's thickness and in how fully they're ended."], "members": [{"member": "N", "note": "0.7 per nm²; N bonded to the surface's O at 1.33 Å, with 3 Zn–O bonds of the slab opened; its class is unchecked against measurements", "r²SCAN+rVV10": -1.86, "rev-vdW-DF2": -2.36, "RPBE-D3": -2.3, "HSE06-D3": -1.83, "ωB97M-V": -1.66}, {"member": "NH2", "note": "0.7 per nm²; N bonded to the surface's Zn at 2.02 Å; on a denser k-mesh than usual; this state may have a partly filled band, so its energy may depend more than usual on the coverage; its class is unchecked against measurements; its own record has a doubt", "r²SCAN+rVV10": -1.44, "rev-vdW-DF2": -1.68, "RPBE-D3": -1.68}, {"member": "NH3", "note": "0.7 per nm²; N bonded to the surface's Zn at 2.04 Å, hydrogen-bonded", "r²SCAN+rVV10": -1.46, "rev-vdW-DF2": -1.35, "RPBE-D3": -1.39, "HSE06-D3": -1.4, "ωB97M-V": -1.41}], "agreement": {"margin": 0.05, "all methods": {"on_each_member's_sign": {"agree": 3, "disagree": 0}, "on_each_pair's_order": {"agree": 2, "disagree": 0, "too_close_to_tell": 1}}, "rev-vdW-DF2 against r²SCAN+rVV10": {"on_each_member's_sign": {"agree": 3, "disagree": 0}, "on_each_pair's_order": {"agree": 2, "disagree": 0, "too_close_to_tell": 1}, "mean_difference": -0.21, "mean_absolute_difference_as_percent_of_the_mean_size": 17.9, "mean_absolute_difference_in_changes_between_members_as_percent_of_their_mean_size": 145.2}, "RPBE-D3 against r²SCAN+rVV10": {"on_each_member's_sign": {"agree": 3, "disagree": 0}, "on_each_pair's_order": {"agree": 2, "disagree": 0, "too_close_to_tell": 1}, "mean_difference": -0.203, "mean_absolute_difference_as_percent_of_the_mean_size": 15.8, "mean_absolute_difference_in_changes_between_members_as_percent_of_their_mean_size": 121.4}, "HSE06-D3 against r²SCAN+rVV10": {"on_each_member's_sign": {"agree": 2, "disagree": 0}, "on_each_pair's_order": {"agree": 1, "disagree": 0}, "mean_difference": 0.045, "mean_absolute_difference_as_percent_of_the_mean_size": 2.7, "mean_absolute_difference_in_changes_between_members_as_percent_of_their_mean_size": 7.5}, "ωB97M-V against r²SCAN+rVV10": {"on_each_member's_sign": {"agree": 2, "disagree": 0}, "on_each_pair's_order": {"agree": 1, "disagree": 0}, "mean_difference": 0.125, "mean_absolute_difference_as_percent_of_the_mean_size": 7.5, "mean_absolute_difference_in_changes_between_members_as_percent_of_their_mean_size": 37.5}}}]}